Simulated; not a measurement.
{"formula": "Ba4MgGe2N6", "space_group": "Fddd", "property": "effective masses", "method": {"name": "r²SCAN without spin–orbit coupling or phonons, as the bare bands' conductivity masses, averaged over each edge's carriers at 300 K", "program": "The DFT code and BoltzTraP2 26.3.1", "known_error": "In our tests against HSE06 with spin–orbit coupling, r²SCAN's mean masses were 8% off for the electrons of 12 semiconductors and 13% off for the holes of nine, which were mostly too light."}, "notes": ["A carrier's mass is the harmonic mean over directions.", "The distance to the next band is the least at one k-point, among the states within 0.1 eV of the edge.", "Coordinates of k are in the reciprocal axes of the conventional cell.", "The remaining notes are on the crystal's structure and ground state.", "The gap in r²SCAN is typically 20 to 30% too narrow, by our tests."], "structure": {"origin_choice": 2, "cell": {"a": 8.175, "b": 11.362, "c": 20.719}, "sites": [["Ba", "16g", 0.125, 0.125, 0.2936], ["Ba", "16g", 0.125, 0.125, 0.4761], ["Mg", "8a", 0.125, 0.125, 0.125], ["Ge", "16e", 0.4624, 0.125, 0.125], ["N", "16f", 0.125, 0.5011, 0.125], ["N", "32h", 0.0759, 0.3677, 0.4457]], "relaxed_in": "r²SCAN", "starting_structure": "a guess, made by putting other elements into another crystal's structure, and relaxing or resizing it with learned potentials"}, "values": {"electron_mass_mₑ": 0.53, "electron_masses_by_direction_mₑ": {"along a": 0.41, "along c": 0.53, "along b": 0.77}, "electron_density_of_states_mass_mₑ": 0.58, "effective_density_of_conduction_states_at_300_K_per_cm3": 1.1e+19, "conduction_bottom_at": "Γ", "distance_to_the_next_conduction_band_eV": 0.38, "hole_mass_mₑ": 2.9, "hole_masses_by_direction_mₑ": {"along b": 1.5, "along a": 3.8, "along c": 7.8}, "hole_density_of_states_mass_mₑ": 6.0, "effective_density_of_valence_states_at_300_K_per_cm3": 3.7e+20, "valence_top_at": "near k = (0.51, 0, 0.54)", "distance_to_the_next_valence_band_eV": 0.0}, "ground_state": {"method": "r²SCAN", "program": "dft", "energy_above_hull_meV_per_atom": 0, "magnetic_order": "none"}, "run_times": {"this_property": ["r²SCAN single point with band energies, 6 runs (26 atoms, 24 k-points): from 10 s (bands at 27 k-points) to 60 s (bands at 320 k-points) on 16 vCPUs (AMD EPYC), summing to 3.9 min.", "r²SCAN single point with band energies (26 atoms, 24 k-points, bands at 1 k-point): 15 s on 4 vCPUs (AMD EPYC).", "BoltzTraP2, band interpolation and Boltzmann transport (26 atoms, 10 bands, 529 irreducible k-points): 12 s on 4 vCPUs (AMD EPYC).", "Together these used 63 vCPU-minutes."]}}